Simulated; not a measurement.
{"material": "F-43m GaAs(110) on C2/c ZrMo₂O₈(001)", "family": "junctions of semiconductors and insulators", "design": {"substrate": "ZrMo2O8", "film": "GaAs", "fit": 1}, "method": "One abrupt interface between two stoichiometric slabs in vacuum, at 0 K, with the film strained to the substrate. Indices are on the axes of each space group's standard setting. Each crystal was relaxed beforehand in r²SCAN+rVV10 in VASP. The learned potential PET-MAD ranked its faces and endings, and with D3 chose the arrangement, and but for magnetic metals and some other magnets set the film's thinning and inner displacements and each slab's far face, which DFT holds as they are. r²SCAN+rVV10 in our DFT code (PAW, 480 eV, dipole correction) relaxed up to 6 Å on each side of the interface, and the same atoms of each slab alone, for up to three pairs of endings. The values are those of the pair with the highest work of separation less the cost of its two cuts, which is the potential's less what the bare slabs gain in DFT. Band edges are those of the unstrained bulk crystals in HSE06, plus any spin–orbit shift from r²SCAN in VASP, lined up by the atoms' potentials in each slab's middle, and followed to the interface along any field there.", "check_against_measurements": {"summary": "The valence offsets were compared with published measurements on 103 pairs, whatever face was measured, and the conduction offsets on 40, many of them derived from measured gaps. They were 0.91 and 0.93 eV off (root mean square). Half of the valence offsets were within 0.38 eV, but 19 missed by over 1 eV, and the worst by 3.9 eV. Sorted afterwards, those with a face that is said to be made neutral by a partly filled plane, or with a warning of a field, did no better than predicting no change, and those with a gap of over 6 eV were about 1.2 eV off. The work and the dipole are unchecked. About a fifth of the library was added after this comparison: most of its magnets, ordered alloys and semimetals, every crystal of over 24 atoms, and those with Pr, Nd or a noble gas.", "properties": {"valence offset": {"bar": "missed, with a mean error in a change of 0.92 eV, against a bar of 0.35 and 1.76 for predicting no change", "least_change_taken_as_resolved": "0.95 eV"}, "conduction offset": {"bar": "missed, with a mean error in a change of 0.70 eV, against a bar of 0.35 and 1.42 for predicting no change", "least_change_taken_as_resolved": "0.95 eV"}}}, "known_limit": "Our DFT code often warns that a k-mesh, which is shifted off Γ, lacks the crystal's symmetry. For 107 bulk crystals with that warning, the HSE06 gaps were within 0.1 eV of VASP's. Its effect on the slabs is untested.", "warnings": ["Nothing tests how far the two crystals would react in time, or whether this interface could be grown. Other faces, endings or oxygen contents can give very different values."], "caution": "Some of these results are doubtful; see the notes after them.", "substrate": {"formula": "ZrMo2O8", "space_group": "C2/c", "lattice_lengths_A": [11.479, 7.852, 7.46], "face": "(001)", "cells_in_the_ending": 1, "outer_planes_before_relaxing": "O₂, O₂ at 0.8 Å, ZrMo₂ at 1.2 Å, O₂ at 1.6 Å", "on_the_relaxed_bare_face": "each element's outermost atom lies at a depth of 0.0 Å for O, 1.2 Å for Zr and 1.3 Å for Mo", "hse06_gap_eV": 4.33, "r2scan_rvv10_gap_without_spin_orbit_coupling_eV": 3.3, "spin_orbit_coupling_included": true, "bare_ionisation_energy_eV": 9.1, "bare_electron_affinity_eV": 4.77}, "film": {"formula": "GaAs", "space_group": "F-43m", "lattice_lengths_A": [5.65, 5.65, 5.65], "face": "(110)", "cells_in_the_ending": 1, "outer_planes_before_relaxing": "GaAs, GaAs at 2.0 Å", "on_the_relaxed_bare_face": "each element's outermost atom lies at a depth of 0.0 Å for As and 0.7 Å for Ga", "note": "The lattice lengths are the unstrained crystal's, and the bare levels the strained film's.", "hse06_gap_eV": 1.31, "r2scan_rvv10_gap_without_spin_orbit_coupling_eV": 1.02, "spin_orbit_coupling_included": true, "bare_ionisation_energy_eV": 5.16, "bare_electron_affinity_eV": 3.86}, "fit": "2 cells of GaAs(110) on 1 of ZrMo₂O₈(001), with [1-1-2] along [1-10], in 45.1 Å² and 114 atoms; the film is strained by +1.6% and −1.7% in the plane and −0.1% along its normal", "values": {"valence_offset_eV": 4.02, "conduction_offset_eV": 0.99, "work_of_separation_J_per_m2": 0.55, "shortest_distance_across_A": 2.09, "interface_dipole_eV": 0.08, "alignment": "staggered (type II), with the lower conduction edge in ZrMo₂O₈ and the higher valence edge in GaAs"}, "standard_errors": {"valence_offset_eV": 0.2, "conduction_offset_eV": 0.2, "interface_dipole_eV": 0.2}, "definitions": {"valence_offset_eV": "The film's valence edge less the substrate's.", "conduction_offset_eV": "The film's conduction edge less the substrate's.", "work_of_separation_J_per_m2": "The energy to part the interface into two relaxed slabs, with the film still strained.", "shortest_distance_across_A": "The shortest distance between an atom of the substrate and one of the film.", "interface_dipole_eV": "How far joining raises the film's levels against the substrate's, from where a common vacuum level puts them.", "standard_errors": "Rough allowances for tied endings, a field in a slab, charge in r²SCAN's bands or a semimetal's gap on the k-mesh. They aren't statistical, and leave out the method's own error."}, "search": ["the learned potential PET-MAD, with D3's dispersion, relaxed 32 placings, and has a work of separation of 0.64 J/m² for this one", "ZrMo₂O₈ ends, before relaxing and in one cell of its face, in O₂, O₂ at 0.8 Å, ZrMo₂ at 1.2 Å, O₂ at 1.6 Å", "GaAs ends, before relaxing and in one cell of its face, in GaAs, GaAs at 2.0 Å"], "other_endings": [], "bonding": "shortest distance across 2.09 Å (Ga–O, the film's atom first); contacts within 1.17 times their covalent radii and 0.7 Å of both atoms' shortest: Ga–O 4.4 per nm² at 2.09–2.11 Å, As–Zr 2.2 per nm² at 2.86 Å", "structure": {"cell_A": [[6.954, 0.0, 0.0], [2.52, 6.481, 0.0], [0.0, 0.0, 56.0]], "symbols": "O O O O Mo Zr Mo O O O O O O O O Mo Zr Mo O O O O O O O O Mo Zr Mo O O O O O O O O Mo Zr Mo O O O O O O O O Mo Zr Mo O O O O O O O O Mo Zr Mo O O O O Ga As Ga As Ga As Ga As Ga As Ga As Ga As Ga As Ga As Ga As Ga As Ga As Ga As Ga As Ga As Ga As Ga As Ga As Ga As Ga As Ga As Ga As Ga As Ga As", "substrate_atoms": 66, "positions_from_the_learned_potential_A": [[4.47, 0.0, 7.01], [7.08, 1.48, 7.18], [5.86, 3.84, 7.96], [8.52, 4.08, 7.79], [5.73, 6.42, 8.25], [8.94, 6.14, 8.24], [7.24, 2.9, 8.27], [4.04, 5.75, 7.98], [2.8, 1.54, 8.63], [7.09, 5.94, 9.45], [6.6, 1.32, 9.49], [7.4, 3.37, 10.23], [2.42, 5.29, 10.26], [3.98, 3.04, 10.86], [5.2, 5.46, 11.05], [6.64, 1.82, 11.38], [7.31, 5.13, 11.42], [3.69, 4.6, 11.42], [5.27, 0.74, 11.68], [0.99, 0.94, 11.98], [6.47, 3.33, 12.47], [2.0, 4.55, 12.58], [4.19, 4.44, 13.36], [6.68, 5.66, 13.47], [2.69, 1.52, 14.02], [5.38, 1.75, 14.29], [2.48, 4.36, 14.5], [5.84, 3.8, 14.55], [4.01, 0.65, 14.6], [7.92, 3.49, 14.8], [9.11, 5.92, 15.07], [3.81, 3.69, 15.62], [5.85, 5.58, 15.74], [4.01, 1.17, 16.51], [6.05, 3.05, 16.63], [0.75, 0.83, 17.18], [1.94, 3.25, 17.45], [5.84, 6.09, 17.65], [4.02, 2.94, 17.7], [7.38, 2.38, 17.75], [4.48, 4.99, 17.96], [7.17, 5.22, 18.23], [3.18, 1.09, 18.78], [5.67, 2.3, 18.89], [0.9, 2.19, 19.67], [3.39, 3.41, 19.78], [8.96, 5.86, 20.18], [4.68, 5.95, 20.67], [6.15, 2.08, 20.8], [2.54, 1.56, 20.8], [3.24, 4.92, 20.84], [4.61, 1.23, 21.22], [5.91, 3.62, 21.42], [0.59, 1.41, 21.88], [2.47, 3.35, 21.98], [3.09, 5.46, 22.74], [2.71, 0.72, 23.22], [7.28, 5.29, 23.65], [5.8, 1.36, 23.75], [2.45, 3.87, 23.87], [0.74, 0.69, 23.95], [4.32, 0.41, 24.06], [1.13, 2.77, 24.29], [3.8, 2.97, 24.34], [2.62, 5.31, 25.09], [4.21, 0.56, 25.81], [6.8, 5.2, 48.32], [1.96, 4.27, 48.99], [2.97, 4.96, 46.85], [5.28, 4.16, 46.75], [6.47, 4.98, 44.76], [1.83, 4.19, 44.79], [2.98, 4.98, 42.78], [5.28, 4.18, 42.78], [6.46, 4.98, 40.79], [1.81, 4.18, 40.79], [2.98, 4.98, 38.79], [5.28, 4.18, 38.79], [6.46, 4.98, 36.8], [1.81, 4.18, 36.8], [2.98, 4.98, 34.8], [5.28, 4.18, 34.8], [6.46, 4.98, 32.81], [1.81, 4.18, 32.81], [2.99, 4.99, 30.78], [5.3, 4.16, 30.81], [6.41, 4.88, 28.72], [1.82, 4.23, 28.78], [3.3, 5.13, 27.0], [5.45, 4.11, 26.62], [2.06, 1.96, 48.32], [4.17, 1.03, 48.99], [5.19, 1.72, 46.85], [0.54, 0.92, 46.75], [1.74, 1.74, 44.76], [4.05, 0.95, 44.79], [5.2, 1.74, 42.78], [0.55, 0.94, 42.78], [1.72, 1.74, 40.79], [4.02, 0.94, 40.79], [5.2, 1.74, 38.79], [0.55, 0.94, 38.79], [1.72, 1.74, 36.8], [4.02, 0.94, 36.8], [5.2, 1.74, 34.8], [0.55, 0.94, 34.8], [1.72, 1.74, 32.81], [4.02, 0.94, 32.81], [5.22, 1.73, 30.84], [0.57, 0.96, 30.8], [1.79, 1.82, 28.81], [4.01, 0.85, 28.94], [5.28, 1.72, 27.1], [0.68, 1.03, 26.83]], "relaxed_positions_A": [[4.47, 0.0, 7.01], [7.08, 1.48, 7.18], [5.86, 3.84, 7.96], [8.52, 4.08, 7.79], [5.73, 6.42, 8.25], [8.94, 6.14, 8.24], [7.24, 2.9, 8.27], [4.04, 5.75, 7.98], [2.8, 1.54, 8.63], [7.09, 5.94, 9.45], [6.6, 1.32, 9.49], [7.4, 3.37, 10.23], [2.42, 5.29, 10.26], [3.98, 3.04, 10.86], [5.2, 5.46, 11.05], [6.64, 1.82, 11.38], [7.31, 5.13, 11.42], [3.69, 4.6, 11.42], [5.27, 0.74, 11.68], [0.99, 0.94, 11.98], [6.47, 3.33, 12.47], [2.0, 4.55, 12.58], [4.19, 4.44, 13.36], [6.68, 5.66, 13.47], [2.69, 1.52, 14.02], [5.38, 1.75, 14.29], [2.48, 4.36, 14.5], [5.84, 3.8, 14.55], [4.01, 0.65, 14.6], [7.92, 3.49, 14.8], [9.11, 5.92, 15.07], [3.81, 3.69, 15.62], [5.85, 5.58, 15.74], [4.01, 1.17, 16.51], [6.05, 3.05, 16.63], [0.75, 0.83, 17.18], [1.94, 3.25, 17.45], [5.84, 6.09, 17.65], [4.02, 2.94, 17.7], [7.38, 2.38, 17.75], [4.48, 4.99, 17.96], [7.17, 5.22, 18.23], [3.18, 1.09, 18.78], [5.67, 2.3, 18.89], [0.9, 2.19, 19.67], [3.39, 3.41, 19.78], [8.93, 5.86, 20.19], [4.65, 5.96, 20.64], [6.17, 2.11, 20.81], [2.55, 1.56, 20.85], [3.22, 4.93, 20.85], [4.62, 1.26, 21.24], [5.91, 3.65, 21.4], [0.58, 1.44, 21.88], [2.44, 3.37, 21.97], [3.12, 5.46, 22.73], [2.71, 0.75, 23.12], [7.28, 5.32, 23.6], [5.85, 1.35, 23.75], [2.47, 3.88, 23.87], [0.78, 0.7, 23.99], [4.33, 0.44, 24.0], [1.18, 2.76, 24.33], [3.85, 2.97, 24.27], [2.63, 5.3, 25.08], [4.15, 0.57, 25.73], [6.79, 5.19, 48.31], [1.94, 4.25, 48.99], [2.96, 4.95, 46.85], [5.27, 4.15, 46.75], [6.46, 4.97, 44.75], [1.82, 4.17, 44.79], [2.97, 4.96, 42.78], [5.27, 4.16, 42.78], [6.45, 4.96, 40.78], [1.79, 4.16, 40.78], [2.97, 4.96, 38.79], [5.27, 4.16, 38.79], [6.45, 4.96, 36.79], [1.79, 4.16, 36.79], [2.97, 4.96, 34.8], [5.27, 4.16, 34.8], [6.45, 4.96, 32.8], [1.79, 4.16, 32.8], [2.97, 4.97, 30.81], [5.28, 4.15, 30.8], [6.38, 4.88, 28.71], [1.8, 4.21, 28.79], [3.28, 5.11, 27.06], [5.43, 4.13, 26.58], [2.05, 1.95, 48.31], [4.16, 1.01, 48.99], [5.18, 1.71, 46.85], [0.53, 0.91, 46.75], [1.72, 1.73, 44.75], [4.04, 0.93, 44.79], [5.19, 1.72, 42.78], [0.53, 0.92, 42.78], [1.71, 1.72, 40.78], [4.01, 0.92, 40.78], [5.19, 1.72, 38.79], [0.53, 0.92, 38.79], [1.71, 1.72, 36.79], [4.01, 0.92, 36.79], [5.19, 1.72, 34.8], [0.53, 0.92, 34.8], [1.71, 1.72, 32.8], [4.01, 0.92, 32.8], [5.19, 1.72, 30.84], [0.55, 0.94, 30.8], [1.76, 1.8, 28.83], [3.98, 0.84, 28.92], [5.24, 1.76, 27.09], [0.62, 1.02, 26.83]], "largest_force_eV_per_A": 0.031}, "notes_on_the_results": {"warnings": ["In r²SCAN's narrower gaps the two crystals' bands overlap, so charge that passes between them may make the offsets too small.", "The joined cell has rearranged, moving an atom of O in ZrMo₂O₈ by 1.9 Å, and another search could end elsewhere.", "The crystals have begun to react or mix, and the values include that. These atoms have lost at least half of their shortest bonds to their own crystal, and are bonded to the other: 1 O of ZrMo₂O₈ (from Zr to Ga)."]}, "run_times": ["structure search with the learned potential PET-MAD and D3 (114 atoms): 346 s on 16 vCPUs (AMD EPYC).", "r²SCAN+rVV10 potentials and edges of a bulk crystal in our DFT code, 2 runs (2 to 22 atoms): 9 s each on 16 vCPUs (AMD EPYC, Intel Xeon).", "HSE06 band edges of a bulk crystal in our DFT code (22 atoms): 20 s on 60 vCPUs (AMD EPYC).", "HSE06 band edges of a bulk crystal in our DFT code (2 atoms): 11 s on 16 vCPUs (Intel Xeon).", "r²SCAN+rVV10 relaxation of a slab in our DFT code, 3 runs (48 to 114 atoms): 58 to 455 s each on 16 vCPUs (AMD EPYC, Intel Xeon).", "r²SCAN+rVV10 single point of a slab in our DFT code, 3 runs (48 to 114 atoms): 35 to 160 s each on 16 vCPUs (AMD EPYC)."]}